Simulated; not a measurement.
{"material": "I-42d MgGeAs₂(110) on Ia-3 La₂O₃(110)", "family": "junctions of semiconductors and insulators", "design": {"substrate": "La2O3 Ia-3", "film": "MgGeAs2", "fit": 1}, "method": "One abrupt interface between two stoichiometric slabs in vacuum, at 0 K, with the film strained to the substrate. Indices are on the axes of each space group's standard setting. Each crystal was relaxed beforehand in r²SCAN+rVV10 in VASP. The learned potential PET-MAD ranked its faces and endings, and with D3 chose the arrangement, and but for magnetic metals and some other magnets set the film's thinning and inner displacements and each slab's far face, which DFT holds as they are. r²SCAN+rVV10 in our DFT code (PAW, 480 eV, dipole correction) relaxed up to 6 Å on each side of the interface, and the same atoms of each slab alone, for up to three pairs of endings. The values are those of the pair with the highest work of separation less the cost of its two cuts, which is the potential's less what the bare slabs gain in DFT. Band edges are those of the unstrained bulk crystals in HSE06, plus any spin–orbit shift from r²SCAN in VASP, lined up by the atoms' potentials in each slab's middle, and followed to the interface along any field there.", "check_against_measurements": {"summary": "The valence offsets were compared with published measurements on 103 pairs, whatever face was measured, and the conduction offsets on 40, many of them derived from measured gaps. They were 0.91 and 0.93 eV off (root mean square). Half of the valence offsets were within 0.38 eV, but 19 missed by over 1 eV, and the worst by 3.9 eV. Sorted afterwards, those with a face that is said to be made neutral by a partly filled plane, or with a warning of a field, did no better than predicting no change, and those with a gap of over 6 eV were about 1.2 eV off. The work and the dipole are unchecked. About a fifth of the library was added after this comparison: most of its magnets, ordered alloys and semimetals, every crystal of over 24 atoms, and those with Pr, Nd or a noble gas.", "properties": {"valence offset": {"bar": "missed, with a mean error in a change of 0.92 eV, against a bar of 0.35 and 1.76 for predicting no change", "least_change_taken_as_resolved": "0.95 eV"}, "conduction offset": {"bar": "missed, with a mean error in a change of 0.70 eV, against a bar of 0.35 and 1.42 for predicting no change", "least_change_taken_as_resolved": "0.95 eV"}}}, "known_limit": "Our DFT code often warns that a k-mesh, which is shifted off Γ, lacks the crystal's symmetry. For 107 bulk crystals with that warning, the HSE06 gaps were within 0.1 eV of VASP's. Its effect on the slabs is untested.", "warnings": ["Only those faces of La₂O₃ that have small cells were tried, so it may have one of lower energy.", "Nothing tests how far the two crystals would react in time, or whether this interface could be grown. Other faces, endings or oxygen contents can give very different values."], "substrate": {"formula": "La2O3", "space_group": "Ia-3", "lattice_lengths_A": [11.335, 11.335, 11.335], "face": "(110)", "cells_in_the_ending": 1, "outer_planes_before_relaxing": "La₃O₄, LaO₂ at 0.4 Å, LaO₃ at 2.0 Å, La₃O₃ at 2.4 Å", "on_the_relaxed_bare_face": "each element's outermost atom lies at a depth of 0.0 Å for La and 0.0 Å for O", "hse06_gap_eV": 4.91, "r2scan_rvv10_gap_without_spin_orbit_coupling_eV": 3.78, "spin_orbit_coupling_included": true, "bare_ionisation_energy_eV": 5.04, "bare_electron_affinity_eV": 0.13}, "film": {"formula": "MgGeAs2", "space_group": "I-42d", "lattice_lengths_A": [5.944, 5.944, 11.071], "face": "(110)", "cells_in_the_ending": 1, "outer_planes_before_relaxing": "MgGeAs₂, MgGeAs₂ at 2.2 Å", "on_the_relaxed_bare_face": "each element's outermost atom lies at a depth of 0.0 Å for As, 0.8 Å for Mg and 0.9 Å for Ge", "note": "The lattice lengths are the unstrained crystal's, and the bare levels the strained film's.", "hse06_gap_eV": 1.51, "r2scan_rvv10_gap_without_spin_orbit_coupling_eV": 1.25, "spin_orbit_coupling_included": true, "bare_ionisation_energy_eV": 5.26, "bare_electron_affinity_eV": 3.75}, "fit": "4 cells of MgGeAs₂(110) on 2 of La₂O₃(110), with [001] along [001], in 181.7 Å² and 376 atoms; the film is strained by +2.4% and −4.7% in the plane and +0.4% along its normal", "values": {"valence_offset_eV": 2.45, "conduction_offset_eV": -0.94, "work_of_separation_J_per_m2": 1.31, "shortest_distance_across_A": 1.83, "interface_dipole_eV": 2.68, "alignment": "straddling (type I), with the lower conduction edge in MgGeAs₂ and the higher valence edge in MgGeAs₂"}, "standard_errors": {"work_of_separation_J_per_m2": 0.01, "valence_offset_eV": 0.11, "conduction_offset_eV": 0.11, "interface_dipole_eV": 0.17, "shortest_distance_across_A": 0.01}, "definitions": {"valence_offset_eV": "The film's valence edge less the substrate's.", "conduction_offset_eV": "The film's conduction edge less the substrate's.", "work_of_separation_J_per_m2": "The energy to part the interface into two relaxed slabs, with the film still strained.", "shortest_distance_across_A": "The shortest distance between an atom of the substrate and one of the film.", "interface_dipole_eV": "How far joining raises the film's levels against the substrate's, from where a common vacuum level puts them.", "standard_errors": "Rough allowances for tied endings, a field in a slab, charge in r²SCAN's bands or a semimetal's gap on the k-mesh. They aren't statistical, and leave out the method's own error."}, "search": ["the learned potential PET-MAD, with D3's dispersion, relaxed 64 placings of 2 pairs of endings, and has a work of separation of 1.31 J/m² for this one", "La₂O₃ ends, before relaxing and in one cell of its face, in La₃O₄, LaO₂ at 0.4 Å, LaO₃ at 2.0 Å, La₃O₃ at 2.4 Å", "MgGeAs₂ ends, before relaxing and in one cell of its face, in MgGeAs₂, MgGeAs₂ at 2.2 Å"], "other_endings": ["in the same DFT with La₂O₃ ending in LaO₃, La₃O₃ at 0.4 Å, La₃O₄ at 2.2 Å, LaO₂ at 2.5 Å, which ranks 0.03 J/m² behind: valence offset +2.23 eV, conduction offset −1.16 eV, dipole +2.33 eV and work of separation 1.28 J/m², with a bare ionisation energy of 5.17 eV for La₂O₃ and Ge–O nearest across (its joined cell's furthest atom, of Mg, moved 0.89 Å)", "another pair of endings ties with the first, in this ranking or in the potential's alone, so its values could have come first"], "bonding": "shortest distance across 1.83 Å (Ge–O, the film's atom first); contacts within 1.17 times their covalent radii and 0.7 Å of both atoms' shortest: Ge–O 1.7 per nm² at 1.83–1.86 Å, Mg–O 2.2 per nm² at 1.94–2.00 Å, As–La 5.0 per nm² at 2.95–3.51 Å", "structure": {"cell_A": [[6.544, 9.255, 0.0], [-13.088, 9.255, 0.0], [0.0, 0.0, 56.0]], "symbols": "O La O O La La O O La O La O O O La La O O O La O La O O La La O O La O La O O O La La O O O La O La O O La La O O La O La O O O La La O O O La O La O O La La O O La O La O O O La La O O O La O La O O La La O O La O La O O O La La O O O La O La O O La La O O La O La O O O La La O O O La O La O O La La O O La O La O O O La La O O O La O La O O La La O O La O La O O O La La O O O La O La O O La La O O La O La O O O La La O O O La O La O O La La O O La O La O O O La La O O O La As Mg Ge As As Mg Ge As As Mg Ge As As Mg Ge As As Mg Ge As As Mg Ge As As Mg Ge As As Mg Ge As As Mg Ge As As Mg Ge As As Mg Ge As As Mg Ge As As Mg Ge As As Mg Ge As As Mg Ge As As Mg Ge As As Mg Ge As As Mg Ge As As Mg Ge As As Mg Ge As As Mg Ge As As Mg Ge As As Mg Ge As As Mg Ge As As Mg Ge As As Mg Ge As As Mg Ge As As Mg Ge As As Mg Ge As As Mg Ge As As Mg Ge As As Mg Ge As As Mg Ge As As Mg Ge As As Mg Ge As As Mg Ge As As Mg Ge As As Mg Ge As As Mg Ge As As Mg Ge As As Mg Ge As As Mg Ge As As Mg Ge As As Mg Ge As", "substrate_atoms": 200, "positions_from_the_learned_potential_A": [[0.89, 4.56, 7.18], [-8.38, 9.53, 7.23], [-8.99, 11.76, 7.24], [-5.97, 15.66, 7.38], [1.66, 2.4, 7.46], [-8.14, 16.24, 7.44], [2.65, 7.5, 7.46], [-3.93, 11.38, 7.71], [-1.37, 4.48, 7.62], [-10.52, 9.3, 7.79], [1.82, 5.77, 8.95], [5.63, 8.33, 9.12], [-7.46, 10.19, 9.21], [-8.76, 14.92, 9.16], [-8.34, 12.53, 9.34], [-1.8, 7.83, 9.24], [-5.96, 12.87, 9.43], [2.26, 3.37, 9.48], [-0.55, 5.78, 9.44], [-5.06, 10.57, 9.55], [-0.79, 9.17, 11.03], [4.72, 7.08, 11.13], [2.24, 6.9, 11.1], [-0.53, 2.46, 11.26], [-1.62, 4.64, 11.34], [-8.19, 9.26, 11.34], [-5.99, 16.07, 11.39], [-8.78, 11.61, 11.55], [-11.26, 11.44, 11.55], [-5.75, 9.31, 11.63], [-1.45, 7.97, 13.09], [-5.99, 12.71, 13.16], [-8.77, 15.2, 13.17], [-0.55, 5.64, 13.25], [1.82, 6.05, 13.32], [-4.72, 10.68, 13.32], [2.23, 3.67, 13.38], [0.9, 8.36, 13.46], [-12.19, 10.16, 13.47], [-8.37, 12.86, 13.54], [4.17, 9.25, 15.02], [-5.09, 14.01, 15.09], [-2.49, 7.17, 15.11], [-9.03, 11.27, 15.23], [4.91, 6.94, 15.32], [1.64, 2.31, 15.32], [-0.78, 2.61, 15.41], [2.49, 6.72, 15.53], [1.82, 9.12, 15.55], [-7.44, 13.89, 15.62], [-4.72, 10.28, 17.1], [2.38, 3.73, 17.17], [-0.9, 5.52, 17.18], [-12.05, 10.21, 17.26], [-1.82, 7.83, 17.32], [-8.37, 12.46, 17.32], [0.55, 8.24, 17.39], [5.5, 7.94, 17.47], [-7.1, 10.42, 17.48], [1.45, 5.92, 17.55], [-7.33, 13.81, 19.03], [1.45, 2.45, 19.1], [-4.31, 11.53, 19.12], [2.72, 7.07, 19.24], [-8.18, 9.25, 19.33], [-1.64, 4.63, 19.33], [-9.26, 11.44, 19.42], [-2.23, 6.98, 19.54], [-7.99, 16.06, 19.56], [0.78, 4.7, 19.63], [-8.02, 12.6, 21.14], [0.53, 8.11, 21.16], [-12.02, 10.59, 21.19], [-7.12, 10.26, 21.3], [-4.75, 10.65, 21.29], [1.8, 6.05, 21.31], [5.51, 8.32, 21.32], [-5.63, 12.98, 21.46], [-8.97, 14.78, 21.4], [-1.84, 8.25, 21.5], [0.9, 4.63, 23.08], [-8.44, 9.38, 23.12], [-9.07, 11.71, 23.13], [-5.76, 15.89, 23.2], [1.61, 2.3, 23.39], [4.84, 6.95, 23.29], [2.4, 7.28, 23.39], [-4.07, 11.1, 23.56], [-1.52, 4.47, 23.49], [-10.77, 9.21, 23.65], [1.84, 5.63, 25.03], [5.67, 8.51, 24.87], [-7.66, 10.13, 25.52], [-9.04, 14.55, 24.57], [-8.4, 12.56, 25.33], [-1.88, 7.85, 25.24], [-6.17, 12.49, 24.78], [2.29, 3.36, 25.53], [-0.68, 5.83, 25.74], [-5.24, 10.49, 25.41], [-2.38, 13.82, 7.18], [1.44, 9.53, 7.23], [0.83, 11.76, 7.24], [-2.7, 6.4, 7.38], [-1.61, 11.65, 7.46], [-4.87, 6.99, 7.44], [-7.16, 7.5, 7.46], [-0.66, 2.12, 7.71], [-4.64, 13.73, 7.62], [-0.7, 9.3, 7.79], [-8.0, 5.77, 8.95], [-4.19, 8.33, 9.12], [2.36, 10.19, 9.21], [-5.49, 5.66, 9.16], [1.48, 12.53, 9.34], [-5.07, 17.08, 9.24], [-2.69, 3.61, 9.43], [-1.01, 12.62, 9.48], [-3.82, 15.03, 9.44], [-1.79, 1.32, 9.55], [-10.6, 9.17, 11.03], [-5.09, 7.08, 11.13], [-7.58, 6.9, 11.1], [-3.8, 11.71, 11.26], [-4.89, 13.89, 11.34], [1.63, 9.26, 11.34], [-2.72, 6.81, 11.39], [1.04, 11.61, 11.55], [-1.45, 11.44, 11.55], [4.07, 9.31, 11.63], [-11.27, 7.97, 13.09], [-2.72, 3.46, 13.16], [-5.5, 5.95, 13.17], [-3.82, 14.9, 13.25], [-7.99, 6.05, 13.32], [-1.45, 1.42, 13.32], [-1.04, 12.93, 13.38], [-8.92, 8.36, 13.46], [-2.38, 10.16, 13.47], [-5.09, 3.6, 13.54], [-5.65, 9.25, 15.02], [-1.82, 4.76, 15.09], [-5.76, 16.42, 15.11], [0.78, 11.27, 15.23], [-4.91, 6.94, 15.32], [-1.64, 11.57, 15.32], [-4.06, 11.86, 15.41], [-7.33, 6.72, 15.53], [-7.99, 9.12, 15.55], [-4.17, 4.64, 15.62], [-1.45, 1.02, 17.1], [-0.9, 12.98, 17.17], [-4.17, 14.77, 17.18], [-2.23, 10.21, 17.26], [-5.09, 17.09, 17.32], [1.45, 12.46, 17.32], [-9.27, 8.24, 17.39], [-4.31, 7.94, 17.47], [2.72, 10.42, 17.48], [-8.37, 5.92, 17.55], [-4.06, 4.56, 19.03], [-1.82, 11.7, 19.1], [-1.04, 2.27, 19.12], [-7.1, 7.07, 19.24], [1.64, 9.25, 19.33], [-4.91, 13.88, 19.33], [0.55, 11.44, 19.42], [-5.5, 16.24, 19.54], [-4.72, 6.81, 19.56], [-2.49, 13.95, 19.63], [1.8, 12.6, 21.17], [-9.28, 8.1, 21.18], [-2.24, 10.6, 21.22], [2.7, 10.28, 21.31], [-1.46, 1.4, 21.27], [-8.0, 6.03, 21.3], [-4.31, 8.31, 21.36], [-2.36, 3.76, 21.41], [-5.66, 5.55, 21.44], [-5.11, 17.5, 21.51], [-2.39, 13.81, 23.02], [1.4, 9.38, 23.14], [0.63, 11.7, 23.12], [-2.5, 6.69, 23.27], [-1.71, 11.5, 23.41], [-4.95, 6.92, 23.34], [-7.34, 7.31, 23.34], [-0.74, 2.09, 23.42], [-4.78, 13.75, 23.55], [-0.97, 9.17, 23.6], [-8.02, 5.72, 24.98], [-4.15, 8.32, 25.43], [2.3, 10.1, 25.36], [-5.74, 5.28, 24.61], [1.4, 12.48, 25.31], [-5.26, 17.1, 25.22], [-3.08, 3.24, 24.45], [-1.14, 12.69, 25.68], [-3.84, 15.19, 25.47], [4.57, 10.5, 25.19], [-0.52, 9.76, 48.82], [-1.44, 12.0, 48.03], [-4.98, 7.28, 47.92], [-4.02, 12.08, 48.43], [-3.77, 8.71, 46.41], [-7.75, 6.54, 46.42], [-4.54, 4.07, 46.3], [-0.41, 13.36, 46.11], [-3.71, 12.13, 44.29], [-4.52, 7.62, 44.15], [-1.3, 12.23, 44.15], [-0.55, 9.93, 44.1], [-0.54, 13.41, 42.17], [-4.52, 4.17, 42.06], [-7.82, 6.45, 42.06], [-3.69, 8.69, 41.95], [-0.42, 9.85, 40.06], [-1.25, 12.27, 39.95], [-4.55, 7.61, 39.95], [-3.81, 12.25, 39.84], [-3.81, 8.79, 37.95], [-7.79, 6.48, 37.84], [-4.55, 4.14, 37.84], [-0.42, 13.32, 37.72], [-3.69, 12.17, 35.84], [-4.52, 7.65, 35.73], [-1.28, 12.23, 35.73], [-0.54, 9.94, 35.62], [-0.54, 13.41, 33.73], [-4.52, 4.17, 33.62], [-7.82, 6.45, 33.62], [-3.69, 8.69, 33.5], [-0.42, 9.86, 31.63], [-1.23, 12.29, 31.46], [-4.52, 7.6, 31.48], [-3.82, 12.21, 31.39], [-3.81, 8.75, 29.45], [-7.73, 6.49, 29.56], [-4.52, 4.13, 29.33], [-0.4, 13.33, 29.18], [-3.75, 12.12, 27.46], [1.86, 9.68, 27.24], [-1.38, 12.02, 27.36], [-0.65, 9.83, 27.12], [-7.07, 7.45, 48.82], [-7.99, 9.69, 48.03], [-4.98, 14.22, 47.92], [-10.57, 9.77, 48.43], [-3.77, 15.66, 46.41], [-7.75, 13.48, 46.42], [-4.54, 11.01, 46.3], [-6.96, 11.05, 46.11], [-10.25, 9.82, 44.29], [-4.52, 14.57, 44.15], [-7.84, 9.92, 44.15], [-7.09, 7.62, 44.1], [-7.08, 11.1, 42.17], [-4.52, 11.11, 42.06], [-7.82, 13.39, 42.06], [-3.69, 15.63, 41.95], [-6.96, 7.54, 40.06], [-7.79, 9.96, 39.95], [-4.55, 14.55, 39.95], [-10.35, 9.94, 39.84], [-3.81, 15.73, 37.95], [-7.79, 13.43, 37.84], [-4.55, 11.08, 37.84], [-6.96, 11.01, 37.72], [-10.24, 9.85, 35.84], [-4.52, 14.59, 35.73], [-7.82, 9.92, 35.73], [-7.08, 7.63, 35.62], [-7.08, 11.1, 33.73], [-4.52, 11.11, 33.62], [-7.82, 13.39, 33.62], [-3.69, 15.63, 33.5], [-6.92, 7.62, 31.69], [-7.73, 10.06, 31.39], [-4.55, 14.51, 31.53], [-10.29, 9.94, 31.44], [-3.74, 15.71, 29.59], [-7.69, 13.51, 29.29], [-4.63, 11.02, 29.42], [-7.05, 11.03, 28.99], [-10.39, 9.66, 27.39], [-4.65, 7.56, 27.22], [-8.0, 9.51, 27.23], [-7.15, 7.38, 27.3], [-7.07, 14.39, 48.82], [5.1, 7.37, 48.03], [1.57, 2.65, 47.92], [2.52, 7.45, 48.43], [2.77, 4.09, 46.41], [-1.2, 1.91, 46.42], [-11.09, 8.7, 46.3], [6.13, 8.73, 46.11], [2.84, 7.51, 44.29], [2.03, 3.0, 44.15], [5.25, 7.61, 44.15], [-7.09, 14.56, 44.1], [6.01, 8.79, 42.17], [-11.07, 8.8, 42.06], [-1.28, 1.82, 42.06], [2.86, 4.07, 41.95], [-6.96, 14.48, 40.06], [5.3, 7.65, 39.95], [1.99, 2.98, 39.95], [2.74, 7.63, 39.84], [2.74, 4.16, 37.95], [-1.25, 1.86, 37.84], [-11.1, 8.76, 37.84], [6.13, 8.69, 37.72], [2.85, 7.54, 35.84], [2.02, 3.02, 35.73], [5.26, 7.61, 35.73], [-7.08, 14.57, 35.62], [6.01, 8.79, 33.73], [-11.07, 8.8, 33.62], [-1.28, 1.82, 33.62], [2.86, 4.07, 33.5], [-6.96, 14.45, 31.6], [5.27, 7.61, 31.57], [2.05, 2.98, 31.48], [2.72, 7.63, 31.42], [2.8, 4.13, 29.47], [-1.32, 1.97, 29.53], [-11.05, 8.72, 29.5], [6.15, 8.82, 29.41], [2.9, 7.35, 27.48], [-4.29, 14.62, 27.3], [-7.88, 16.51, 27.93], [-6.84, 14.69, 27.06], [-0.52, 2.82, 48.82], [-1.44, 5.06, 48.03], [1.57, 9.59, 47.92], [-4.02, 5.14, 48.43], [2.77, 11.03, 46.41], [-1.2, 8.85, 46.42], [2.0, 6.38, 46.3], [-0.41, 6.42, 46.11], [-3.71, 5.19, 44.29], [2.03, 9.94, 44.15], [-1.3, 5.29, 44.15], [-0.55, 2.99, 44.1], [-0.54, 6.47, 42.17], [2.02, 6.48, 42.06], [-1.28, 8.76, 42.06], [2.86, 11.01, 41.95], [-0.42, 2.91, 40.06], [-1.25, 5.33, 39.95], [1.99, 9.92, 39.95], [-3.81, 5.31, 39.84], [2.74, 11.1, 37.95], [-1.25, 8.8, 37.84], [1.99, 6.45, 37.84], [-0.42, 6.38, 37.72], [-3.69, 5.22, 35.84], [2.02, 9.96, 35.73], [-1.28, 5.29, 35.73], [-0.54, 3.0, 35.62], [-0.54, 6.47, 33.73], [2.02, 6.48, 33.62], [-1.28, 8.76, 33.62], [2.86, 11.01, 33.5], [-0.36, 2.96, 31.68], [-1.26, 5.36, 31.49], [1.98, 9.94, 31.48], [-3.83, 5.28, 31.38], [2.7, 11.04, 29.4], [-1.24, 8.85, 29.4], [1.94, 6.39, 29.49], [-0.45, 6.4, 29.24], [-3.62, 5.18, 27.31], [1.86, 2.85, 27.35], [-1.21, 5.07, 27.34], [-0.62, 2.82, 27.27]], "relaxed_positions_A": [[0.89, 4.56, 7.18], [-8.38, 9.53, 7.23], [-8.99, 11.76, 7.24], [-5.97, 15.66, 7.38], [1.66, 2.4, 7.46], [-8.14, 16.24, 7.44], [2.65, 7.5, 7.46], [-3.93, 11.38, 7.71], [-1.37, 4.48, 7.62], [-10.52, 9.3, 7.79], [1.82, 5.77, 8.95], [5.63, 8.33, 9.12], [-7.46, 10.19, 9.21], [-8.76, 14.92, 9.16], [-8.34, 12.53, 9.34], [-1.8, 7.83, 9.24], [-5.96, 12.87, 9.43], [2.26, 3.37, 9.48], [-0.55, 5.78, 9.44], [-5.06, 10.57, 9.55], [-0.79, 9.17, 11.03], [4.72, 7.08, 11.13], [2.24, 6.9, 11.1], [-0.53, 2.46, 11.26], [-1.62, 4.64, 11.34], [-8.19, 9.26, 11.34], [-5.99, 16.07, 11.39], [-8.78, 11.61, 11.55], [-11.26, 11.44, 11.55], [-5.75, 9.31, 11.63], [-1.45, 7.97, 13.09], [-5.99, 12.71, 13.16], [-8.77, 15.2, 13.17], [-0.55, 5.64, 13.25], [1.82, 6.05, 13.32], [-4.72, 10.68, 13.32], [2.23, 3.67, 13.38], [0.9, 8.36, 13.46], [-12.19, 10.16, 13.47], [-8.37, 12.86, 13.54], [4.17, 9.25, 15.02], [-5.09, 14.01, 15.09], [-2.49, 7.17, 15.11], [-9.03, 11.27, 15.23], [4.91, 6.94, 15.32], [1.64, 2.31, 15.32], [-0.78, 2.61, 15.41], [2.49, 6.72, 15.53], [1.82, 9.12, 15.55], [-7.44, 13.89, 15.62], [-4.72, 10.28, 17.1], [2.38, 3.73, 17.17], [-0.9, 5.52, 17.18], [-12.05, 10.21, 17.26], [-1.82, 7.83, 17.32], [-8.37, 12.46, 17.32], [0.55, 8.24, 17.39], [5.5, 7.94, 17.47], [-7.1, 10.42, 17.48], [1.45, 5.92, 17.55], [-7.33, 13.81, 19.03], [1.45, 2.45, 19.1], [-4.31, 11.53, 19.12], [2.72, 7.07, 19.24], [-8.18, 9.25, 19.33], [-1.64, 4.63, 19.33], [-9.26, 11.44, 19.42], [-2.23, 6.98, 19.54], [-7.99, 16.06, 19.56], [0.78, 4.7, 19.63], [-8.01, 12.6, 21.15], [0.53, 8.11, 21.18], [-12.02, 10.59, 21.21], [-7.12, 10.26, 21.3], [-4.75, 10.66, 21.31], [1.81, 6.05, 21.32], [5.51, 8.32, 21.34], [-5.62, 12.99, 21.47], [-8.96, 14.78, 21.41], [-1.84, 8.24, 21.53], [0.89, 4.64, 23.11], [-8.44, 9.38, 23.13], [-9.08, 11.7, 23.14], [-5.77, 15.89, 23.24], [1.61, 2.3, 23.42], [4.85, 6.95, 23.31], [2.42, 7.29, 23.4], [-4.06, 11.12, 23.59], [-1.52, 4.47, 23.52], [-10.77, 9.21, 23.67], [1.85, 5.64, 25.05], [5.67, 8.49, 24.95], [-7.66, 10.12, 25.58], [-9.04, 14.53, 24.57], [-8.42, 12.55, 25.37], [-1.9, 7.84, 25.27], [-6.21, 12.46, 24.78], [2.27, 3.38, 25.59], [-0.7, 5.82, 25.78], [-5.24, 10.49, 25.43], [-2.38, 13.82, 7.18], [1.44, 9.53, 7.23], [0.83, 11.76, 7.24], [-2.7, 6.4, 7.38], [-1.61, 11.65, 7.46], [-4.87, 6.99, 7.44], [-7.16, 7.5, 7.46], [-0.66, 2.12, 7.71], [-4.64, 13.73, 7.62], [-0.7, 9.3, 7.79], [-8.0, 5.77, 8.95], [-4.19, 8.33, 9.12], [2.36, 10.19, 9.21], [-5.49, 5.66, 9.16], [1.48, 12.53, 9.34], [-5.07, 17.08, 9.24], [-2.69, 3.61, 9.43], [-1.01, 12.62, 9.48], [-3.82, 15.03, 9.44], [-1.79, 1.32, 9.55], [-10.6, 9.17, 11.03], [-5.09, 7.08, 11.13], [-7.58, 6.9, 11.1], [-3.8, 11.71, 11.26], [-4.89, 13.89, 11.34], [1.63, 9.26, 11.34], [-2.72, 6.81, 11.39], [1.04, 11.61, 11.55], [-1.45, 11.44, 11.55], [4.07, 9.31, 11.63], [-11.27, 7.97, 13.09], [-2.72, 3.46, 13.16], [-5.5, 5.95, 13.17], [-3.82, 14.9, 13.25], [-7.99, 6.05, 13.32], [-1.45, 1.42, 13.32], [-1.04, 12.93, 13.38], [-8.92, 8.36, 13.46], [-2.38, 10.16, 13.47], [-5.09, 3.6, 13.54], [-5.65, 9.25, 15.02], [-1.82, 4.76, 15.09], [-5.76, 16.42, 15.11], [0.78, 11.27, 15.23], [-4.91, 6.94, 15.32], [-1.64, 11.57, 15.32], [-4.06, 11.86, 15.41], [-7.33, 6.72, 15.53], [-7.99, 9.12, 15.55], [-4.17, 4.64, 15.62], [-1.45, 1.02, 17.1], [-0.9, 12.98, 17.17], [-4.17, 14.77, 17.18], [-2.23, 10.21, 17.26], [-5.09, 17.09, 17.32], [1.45, 12.46, 17.32], [-9.27, 8.24, 17.39], [-4.31, 7.94, 17.47], [2.72, 10.42, 17.48], [-8.37, 5.92, 17.55], [-4.06, 4.56, 19.03], [-1.82, 11.7, 19.1], [-1.04, 2.27, 19.12], [-7.1, 7.07, 19.24], [1.64, 9.25, 19.33], [-4.91, 13.88, 19.33], [0.55, 11.44, 19.42], [-5.5, 16.24, 19.54], [-4.72, 6.81, 19.56], [-2.49, 13.95, 19.63], [1.82, 12.59, 21.19], [-9.27, 8.11, 21.2], [-2.24, 10.59, 21.22], [2.7, 10.28, 21.32], [-1.45, 1.42, 21.29], [-8.0, 6.04, 21.32], [-4.32, 8.31, 21.38], [-2.35, 3.77, 21.43], [-5.66, 5.55, 21.46], [-5.12, 17.5, 21.54], [-2.4, 13.83, 23.05], [1.39, 9.39, 23.16], [0.63, 11.7, 23.12], [-2.5, 6.69, 23.3], [-1.7, 11.51, 23.4], [-4.96, 6.92, 23.35], [-7.35, 7.31, 23.37], [-0.74, 2.08, 23.46], [-4.78, 13.74, 23.59], [-0.97, 9.18, 23.64], [-8.02, 5.69, 25.01], [-4.17, 8.29, 25.48], [2.28, 10.1, 25.44], [-5.76, 5.26, 24.63], [1.4, 12.47, 25.34], [-5.24, 17.09, 25.25], [-3.1, 3.2, 24.42], [-1.14, 12.64, 25.7], [-3.86, 15.16, 25.52], [4.55, 10.48, 25.22], [-0.54, 9.75, 48.89], [-1.46, 11.98, 48.09], [-4.99, 7.26, 47.99], [-4.04, 12.06, 48.5], [-3.78, 8.7, 46.48], [-7.76, 6.52, 46.49], [-4.56, 4.05, 46.37], [-0.42, 13.34, 46.18], [-3.72, 12.12, 44.35], [-4.53, 7.61, 44.22], [-1.31, 12.22, 44.22], [-0.56, 9.91, 44.16], [-0.55, 13.4, 42.24], [-4.53, 4.15, 42.12], [-7.84, 6.43, 42.13], [-3.7, 8.68, 42.01], [-0.43, 9.84, 40.13], [-1.26, 12.26, 40.02], [-4.56, 7.59, 40.01], [-3.82, 12.24, 39.9], [-3.82, 8.77, 38.02], [-7.81, 6.47, 37.9], [-4.56, 4.12, 37.91], [-0.43, 13.3, 37.79], [-3.7, 12.15, 35.91], [-4.53, 7.63, 35.8], [-1.29, 12.22, 35.79], [-0.55, 9.92, 35.68], [-0.55, 13.4, 33.8], [-4.53, 4.15, 33.68], [-7.84, 6.43, 33.69], [-3.7, 8.68, 33.57], [-0.44, 9.86, 31.71], [-1.24, 12.3, 31.5], [-4.54, 7.58, 31.55], [-3.83, 12.2, 31.46], [-3.86, 8.72, 29.5], [-7.73, 6.46, 29.63], [-4.54, 4.11, 29.4], [-0.42, 13.3, 29.21], [-3.76, 12.1, 27.52], [1.83, 9.62, 27.29], [-1.39, 11.96, 27.39], [-0.68, 9.76, 27.24], [-7.08, 7.43, 48.89], [-8.0, 9.67, 48.09], [-4.99, 14.2, 47.99], [-10.58, 9.75, 48.5], [-3.78, 15.64, 46.48], [-7.76, 13.46, 46.49], [-4.56, 10.99, 46.37], [-6.97, 11.03, 46.18], [-10.26, 9.8, 44.35], [-4.53, 14.55, 44.22], [-7.85, 9.9, 44.22], [-7.11, 7.6, 44.16], [-7.09, 11.08, 42.24], [-4.53, 11.1, 42.12], [-7.84, 13.37, 42.13], [-3.7, 15.62, 42.01], [-6.98, 7.52, 40.13], [-7.8, 9.94, 40.02], [-4.56, 14.53, 40.01], [-10.36, 9.92, 39.9], [-3.82, 15.71, 38.02], [-7.81, 13.41, 37.9], [-4.56, 11.06, 37.91], [-6.97, 10.99, 37.79], [-10.25, 9.84, 35.91], [-4.53, 14.57, 35.8], [-7.84, 9.9, 35.79], [-7.09, 7.61, 35.68], [-7.09, 11.08, 33.8], [-4.53, 11.1, 33.68], [-7.84, 13.37, 33.69], [-3.7, 15.62, 33.57], [-6.94, 7.61, 31.76], [-7.73, 10.06, 31.45], [-4.56, 14.5, 31.6], [-10.3, 9.92, 31.51], [-3.75, 15.68, 29.65], [-7.71, 13.51, 29.39], [-4.64, 11.02, 29.48], [-7.06, 11.03, 29.06], [-10.4, 9.68, 27.45], [-4.7, 7.52, 27.25], [-8.01, 9.51, 27.29], [-7.2, 7.36, 27.37], [-7.08, 14.38, 48.89], [5.09, 7.36, 48.09], [1.56, 2.64, 47.99], [2.51, 7.44, 48.5], [2.76, 4.07, 46.48], [-1.22, 1.89, 46.49], [-11.1, 8.68, 46.37], [6.12, 8.71, 46.18], [2.83, 7.49, 44.35], [2.02, 2.98, 44.22], [5.24, 7.59, 44.22], [-7.11, 14.54, 44.16], [6.0, 8.77, 42.24], [-11.08, 8.78, 42.12], [-1.29, 1.81, 42.13], [2.84, 4.05, 42.01], [-6.98, 14.46, 40.13], [5.28, 7.63, 40.02], [1.98, 2.96, 40.01], [2.72, 7.61, 39.9], [2.72, 4.14, 38.02], [-1.26, 1.84, 37.9], [-11.11, 8.75, 37.91], [6.11, 8.68, 37.79], [2.84, 7.52, 35.91], [2.01, 3.0, 35.8], [5.25, 7.59, 35.79], [-7.09, 14.55, 35.68], [6.0, 8.77, 33.8], [-11.08, 8.78, 33.68], [-1.29, 1.81, 33.69], [2.84, 4.05, 33.57], [-6.97, 14.45, 31.69], [5.26, 7.61, 31.61], [2.03, 2.95, 31.56], [2.71, 7.62, 31.5], [2.77, 4.11, 29.54], [-1.34, 1.95, 29.61], [-11.05, 8.7, 29.56], [6.15, 8.8, 29.44], [2.88, 7.29, 27.55], [-4.29, 14.6, 27.35], [-7.87, 16.48, 27.96], [-6.85, 14.63, 27.16], [-0.54, 2.81, 48.89], [-1.46, 5.04, 48.09], [1.56, 9.58, 47.99], [-4.04, 5.12, 48.5], [2.76, 11.01, 46.48], [-1.22, 8.83, 46.49], [1.99, 6.37, 46.37], [-0.42, 6.4, 46.18], [-3.72, 5.17, 44.35], [2.02, 9.92, 44.22], [-1.31, 5.28, 44.22], [-0.56, 2.97, 44.16], [-0.55, 6.46, 42.24], [2.01, 6.47, 42.12], [-1.29, 8.75, 42.13], [2.84, 10.99, 42.01], [-0.43, 2.89, 40.13], [-1.26, 5.32, 40.02], [1.98, 9.9, 40.01], [-3.82, 5.3, 39.9], [2.72, 11.08, 38.02], [-1.26, 8.78, 37.9], [1.98, 6.43, 37.91], [-0.43, 6.36, 37.79], [-3.7, 5.21, 35.91], [2.01, 9.94, 35.8], [-1.29, 5.27, 35.79], [-0.55, 2.98, 35.68], [-0.55, 6.46, 33.8], [2.01, 6.47, 33.68], [-1.29, 8.75, 33.69], [2.84, 10.99, 33.57], [-0.38, 2.95, 31.75], [-1.28, 5.36, 31.55], [1.96, 9.92, 31.54], [-3.85, 5.26, 31.45], [2.67, 11.01, 29.46], [-1.28, 8.82, 29.51], [1.93, 6.37, 29.57], [-0.46, 6.37, 29.29], [-3.65, 5.16, 27.38], [1.81, 2.86, 27.4], [-1.23, 5.05, 27.39], [-0.67, 2.79, 27.34]], "largest_force_eV_per_A": 0.066}, "run_times": ["structure search with the learned potential PET-MAD and D3 (376 atoms): 1,258 s on 16 vCPUs (AMD EPYC).", "r²SCAN+rVV10 potentials and edges of a bulk crystal in our DFT code, 2 runs (8 to 40 atoms): 6 to 14 s each on 16 vCPUs (AMD EPYC).", "HSE06 band edges of a bulk crystal in our DFT code (40 atoms): 18 s on 60 vCPUs (AMD EPYC).", "HSE06 band edges of a bulk crystal in our DFT code (8 atoms): 21 s on 16 vCPUs (AMD EPYC).", "r²SCAN+rVV10 relaxation of a slab in our DFT code, 3 runs (376 atoms): 3,801 to 4,396 s each on 60 vCPUs (Intel Xeon).", "r²SCAN+rVV10 single point of a slab in our DFT code, 2 runs (376 atoms): 1,043 to 1,136 s each on 60 vCPUs (Intel Xeon).", "r²SCAN+rVV10 relaxation of a slab in our DFT code, 3 runs (176 to 200 atoms): 425 to 859 s each on 16 vCPUs (Intel Xeon).", "r²SCAN+rVV10 single point of a slab in our DFT code, 3 runs (176 to 200 atoms): 245 to 335 s each on 16 vCPUs (AMD EPYC, Intel Xeon)."]}